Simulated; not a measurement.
{"series": "Adsorption of the chlorosilanes on bare rutile SnO₂(110), beyond DFT", "what_changes": "the number of Cl", "about": "These values are gathered from the members' own records, and the series may have further members that aren't given here. A pair of members is compared in the methods that have both. The methods disagree on it if two put it in opposite orders, each by more than any stated margin, and it's otherwise too close to tell if one is within that margin. Signs are counted likewise. A percentage is null where the mean size is within the margin. Agreement between methods doesn't show that they're right.", "quantities": [{"quantity": "adsorption energy, in eV", "methods_and_checks": ["Plane-wave PAW DFT, with one adsorbate in a periodic slab's cell. A learned potential proposed the poses, r²SCAN+rVV10 relaxed the best, and the other functionals took its lowest structure, which they relaxed again on metals and left as it was elsewhere, so another form may be lower in them. Each value is for the lowest structure found in which the adsorbate stays whole, counted from the clean slab and the free adsorbate, and is negative for binding. A member that reacted in every start, or in effect in its lowest structure, is missing. Reactions weren't searched for and no barrier was calculated, so a member with no remark on a lower product may be only metastable too. Members can also differ in their cell, as each one's coverage shows, and unlike surfaces in their slab's thickness and in how fully they're ended. The methods beyond DFT are single points on r²SCAN+rVV10's structures. The RPA takes the whole slab and PBEsol's orbitals, and rSE adds renormalised single excitations. A CCSD(T)-corrected value is RPA+rSE's on the slab, or failing that r²SCAN+rVV10's, plus CCSD(T)'s difference from it on a capped cluster."], "members": [{"member": "SiH4", "note": "0.8 per nm²; H partly bonded to the surface's Sn at 2.08 Å; the search also met a lower product of a reaction, at -2.98 eV in r²SCAN+rVV10; that product may have a partly filled band, so its energy may depend more than usual on the coverage; in r²SCAN+rVV10 its class is unchecked against measurements; its own record has a doubt; in RPA+rSE its class is unchecked against measurements", "RPA+rSE": -0.49, "RPA": -0.46, "r²SCAN+rVV10": -0.63, "rev-vdW-DF2": -0.51, "RPBE-D3": -0.42, "HSE06-D3": -0.68, "ωB97M-V": -0.65}, {"member": "SiCl4", "note": "0.8 per nm²; Cl partly bonded to the surface's Sn at 2.91 Å; the search also met a lower product of a reaction, at -2.90 eV in r²SCAN+rVV10; in r²SCAN+rVV10 its class is unchecked against measurements; in RPA+rSE its class is unchecked against measurements", "RPA+rSE": -0.8, "RPA": -0.69, "r²SCAN+rVV10": -0.92, "rev-vdW-DF2": -0.7, "RPBE-D3": -0.58, "HSE06-D3": -1.03, "ωB97M-V": -1.01}], "agreement": {"margin": 0.05, "all methods": {"on_each_member's_sign": {"agree": 2, "disagree": 0}, "on_each_pair's_order": {"agree": 1, "disagree": 0}}, "RPA against RPA+rSE": {"on_each_member's_sign": {"agree": 2, "disagree": 0}, "on_each_pair's_order": {"agree": 1, "disagree": 0}, "mean_difference": 0.07, "mean_absolute_difference_as_percent_of_the_mean_size": 10.9, "mean_absolute_difference_in_changes_between_members_as_percent_of_their_mean_size": 25.8}, "r²SCAN+rVV10 against RPA+rSE": {"on_each_member's_sign": {"agree": 2, "disagree": 0}, "on_each_pair's_order": {"agree": 1, "disagree": 0}, "mean_difference": -0.13, "mean_absolute_difference_as_percent_of_the_mean_size": 20.2, "mean_absolute_difference_in_changes_between_members_as_percent_of_their_mean_size": 6.5}, "rev-vdW-DF2 against RPA+rSE": {"on_each_member's_sign": {"agree": 2, "disagree": 0}, "on_each_pair's_order": {"agree": 1, "disagree": 0}, "mean_difference": 0.04, "mean_absolute_difference_as_percent_of_the_mean_size": 9.3, "mean_absolute_difference_in_changes_between_members_as_percent_of_their_mean_size": 38.7}, "RPBE-D3 against RPA+rSE": {"on_each_member's_sign": {"agree": 2, "disagree": 0}, "on_each_pair's_order": {"agree": 1, "disagree": 0}, "mean_difference": 0.145, "mean_absolute_difference_as_percent_of_the_mean_size": 22.5, "mean_absolute_difference_in_changes_between_members_as_percent_of_their_mean_size": 48.4}, "HSE06-D3 against RPA+rSE": {"on_each_member's_sign": {"agree": 2, "disagree": 0}, "on_each_pair's_order": {"agree": 1, "disagree": 0}, "mean_difference": -0.21, "mean_absolute_difference_as_percent_of_the_mean_size": 32.6, "mean_absolute_difference_in_changes_between_members_as_percent_of_their_mean_size": 12.9}, "ωB97M-V against RPA+rSE": {"on_each_member's_sign": {"agree": 2, "disagree": 0}, "on_each_pair's_order": {"agree": 1, "disagree": 0}, "mean_difference": -0.185, "mean_absolute_difference_as_percent_of_the_mean_size": 28.7, "mean_absolute_difference_in_changes_between_members_as_percent_of_their_mean_size": 16.1}}}]}